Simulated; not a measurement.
{"formula": "RaHfTeO6", "space_group": "P-31c", "property": "effective masses", "method": {"name": "r²SCAN without spin–orbit coupling or phonons, as the bare bands' conductivity masses, averaged over each edge's carriers at 300 K", "program": "The DFT code and BoltzTraP2 26.3.1", "known_error": "In our tests against HSE06 with spin–orbit coupling, r²SCAN's mean masses were 8% off for the electrons of 12 semiconductors and 13% off for the holes of nine, which were mostly too light."}, "notes": ["A carrier's mass is the harmonic mean over directions.", "The distance to the next band is the least at one k-point, among the states within 0.1 eV of the edge.", "Spin–orbit coupling on its heavy atoms can change the masses markedly.", "The remaining notes are on the crystal's structure and ground state.", "Nearly all the compounds of Ra from which the hull is built are copies of like elements' compounds, so a missing competing phase is likelier than usual.", "The gap in r²SCAN is typically 20 to 30% too narrow, by our tests."], "structure": {"cell": {"a": 5.436, "c": 11.746}, "sites": [["Ra", "2b", 0, 0, 0], ["Hf", "2c", "1/3", "2/3", 0.25], ["Te", "2d", "2/3", "1/3", 0.25], ["O", "12i", 0.021, 0.4006, 0.6555]], "relaxed_in": "r²SCAN", "starting_structure": "a guess, made by putting other elements into another crystal's structure, with its cell estimated from like compounds, by learned potentials and a fit to DFT's volumes"}, "values": {"electron_mass_mₑ": 0.6, "electron_masses_by_direction_mₑ": {"in the ab plane": 0.47, "along c": 1.3}, "electron_density_of_states_mass_mₑ": 0.63, "effective_density_of_conduction_states_at_300_K_per_cm3": 1.2e+19, "conduction_bottom_at": "Γ", "distance_to_the_next_conduction_band_eV": 0.13, "hole_mass_mₑ": 2.2, "hole_masses_by_direction_mₑ": {"in the ab plane": 2.4, "along c": 1.9}, "hole_density_of_states_mass_mₑ": 2.1, "effective_density_of_valence_states_at_300_K_per_cm3": 7.7e+19, "valence_top_at": "Γ", "distance_to_the_next_valence_band_eV": 0.14}, "ground_state": {"method": "r²SCAN", "program": "dft", "energy_above_hull_meV_per_atom": 0, "magnetic_order": "none"}, "run_times": {"this_property": ["r²SCAN single point with band energies (18 atoms, 48 k-points, bands at 35 k-points): 43 s on 4 vCPUs (Intel Xeon).", "r²SCAN single point with band energies, 4 runs (18 atoms, 48 k-points): from 28 s (bands at 82 k-points) to 66 s (bands at 320 k-points) on 16 vCPUs (Intel Xeon), summing to 3.1 min.", "BoltzTraP2, band interpolation and Boltzmann transport (18 atoms, 8 bands, 226 irreducible k-points): 5 s on 4 vCPUs (Intel Xeon).", "Together these used 53 vCPU-minutes."]}}